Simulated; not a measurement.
{"formula": "Ra2MgRuO6", "space_group": "Fm-3m", "property": "plasma frequency and Fermi velocity", "method": {"name": "r²SCAN", "program": "The DFT code and BoltzTraP2 26.3.1", "known_error": "In our tests on 28 metals, its plasma frequencies missed the measured ones by 13% in the median and were mostly too high, most of all in the magnets Fe and FeSn, at 1.7 and 2.6 times the measured."}, "notes": ["BoltzTraP2 interpolated the bands from 213 irreducible k-points. The sums over the Fermi surface are at 300 K, without spin–orbit coupling, averaged over magnetic domains. The plasma frequency is Drude's, unscreened. All electrons are taken to have one mean free path λ, which isn't calculated. Correlations that make electrons heavier are left out.", "These are the figures of the magnetic order that is given, and can change much with that order.", "The remaining notes are on the crystal's structure and ground state.", "Nearly all the compounds of Ra from which the hull is built are copies of like elements' compounds, so a missing competing phase is likelier than usual.", "Without a U, r²SCAN can turn an insulating oxide or halide with moments into a metal.", "The magnetic orders were compared without spin–orbit coupling, which is strong on Ru, and can change which is lowest.", "r²SCAN can give a metal moments that are too large, or that the real one lacks, and can choose the wrong order."], "caution": "The crystal's structure or ground state is in some doubt; see the notes after the results.", "structure": {"cell": {"a": 8.179}, "sites": [["Ra", "8c", 0.25, 0.25, 0.25], ["Mg", "4a", 0, 0, 0], ["Ru", "4b", 0.5, 0.5, 0.5], ["O", "24e", 0.2629, 0, 0]], "relaxed_in": "r²SCAN", "starting_structure": "a guess, made by putting other elements into another crystal's structure, with its cell estimated from like compounds, by learned potentials and a fit to DFT's volumes"}, "values": {"plasma_frequency_eV": 0.91, "rms_fermi_velocity_1e5_m_per_s": 1.09, "resistivity_times_mean_free_path_1e-16_ohm_m2": 71.9}, "ground_state": {"method": "r²SCAN", "program": "dft", "energy_above_hull_meV_per_atom": 21, "magnetic_order": "antiferromagnetic"}, "notes_on_the_results": {"notes": ["On their own k-mesh, these sums have 0.36 states per eV and atom at the Fermi level.", "The remaining notes are on the crystal's structure and ground state.", "The Ru ions lie on a symmetry axis and, by a rough count from the net moment, may have their d level partly filled. Uniform strains that split it led to no clearly lower state, but no run started from a Jahn–Teller distortion that alternates from ion to ion. So r²SCAN could have missed a gap that needs such a distortion, or an order of the orbitals or charges."]}, "run_times": {"this_property": ["r²SCAN single point with band energies, 5 runs (20 atoms, 432 k-points, spin-polarised): from 44 s (bands at 35 k-points) to 2.2 min (bands at 320 k-points) on 16 vCPUs (Intel Xeon), summing to 6.1 min.", "BoltzTraP2, band interpolation and Boltzmann transport, 3 runs (20 atoms, 6 bands): from 3 s (35 irreducible k-points) to 5 s (98 irreducible k-points) on 4 vCPUs (Intel Xeon), summing to 11 s.", "Together these used 98 vCPU-minutes."]}}